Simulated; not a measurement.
{"material": "R-3m RbDyO₂(0001) on Pnma Ca₃AsN(110)", "family": "junctions of semiconductors and insulators", "design": {"substrate": "Ca3AsN", "film": "RbDyO2", "fit": 1}, "method": "One abrupt interface between two stoichiometric slabs in vacuum, at 0 K, with the film strained to the substrate. Indices are on the axes of each space group's standard setting. Each crystal was relaxed beforehand in r²SCAN+rVV10 in VASP. The learned potential PET-MAD ranked its faces and endings, and with D3 chose the arrangement, and but for magnetic metals and some other magnets set the film's thinning and inner displacements and each slab's far face, which DFT holds as they are. r²SCAN+rVV10 in our DFT code (PAW, 480 eV, dipole correction) relaxed up to 6 Å on each side of the interface, and the same atoms of each slab alone, for up to three pairs of endings. The values are those of the pair with the highest work of separation less the cost of its two cuts, which is the potential's less what the bare slabs gain in DFT. Band edges are those of the unstrained bulk crystals in HSE06, plus any spin–orbit shift from r²SCAN in VASP, lined up by the atoms' potentials in each slab's middle, and followed to the interface along any field there.", "check_against_measurements": {"summary": "The valence offsets were compared with published measurements on 103 pairs, whatever face was measured, and the conduction offsets on 40, many of them derived from measured gaps. They were 0.91 and 0.93 eV off (root mean square). Half of the valence offsets were within 0.38 eV, but 19 missed by over 1 eV, and the worst by 3.9 eV. Sorted afterwards, those with a face that is said to be made neutral by a partly filled plane, or with a warning of a field, did no better than predicting no change, and those with a gap of over 6 eV were about 1.2 eV off. The work and the dipole are unchecked. About a fifth of the library was added after this comparison: most of its magnets, ordered alloys and semimetals, every crystal of over 24 atoms, and those with Pr, Nd or a noble gas.", "properties": {"valence offset": {"bar": "missed, with a mean error in a change of 0.92 eV, against a bar of 0.35 and 1.76 for predicting no change", "least_change_taken_as_resolved": "0.95 eV"}, "conduction offset": {"bar": "missed, with a mean error in a change of 0.70 eV, against a bar of 0.35 and 1.42 for predicting no change", "least_change_taken_as_resolved": "0.95 eV"}}}, "known_limit": "Where our DFT code holds a lanthanide's 4f shell in the core, it uses pslibrary's PAW files with an added f projector. That projector was set by agreement with VASP, so a repeat in VASP isn't wholly independent.", "warnings": ["The 4f electrons of Dy are held in the core, as for a trivalent atom, by pslibrary's PAW files with an added f projector that was set by agreement with VASP.", "Nothing tests how far the two crystals would react in time, or whether this interface could be grown. Other faces, endings or oxygen contents can give very different values."], "caution": "Some of these results are doubtful; see the notes after them.", "substrate": {"formula": "Ca3AsN", "space_group": "Pnma", "lattice_lengths_A": [6.69, 9.496, 6.699], "face": "(110)", "cells_in_the_ending": 1, "outer_planes_before_relaxing": "Ca₃As, N₂ at 1.4 Å, Ca₄As at 2.7 Å, Ca₂As at 2.9 Å (the cut goes through a plane of Ca₆As₂, and leaves it partly filled, with Ca₃As)", "on_the_relaxed_bare_face": "each element's outermost atom lies at a depth of 0.0 Å for Ca, 0.0 Å for As and 1.2 Å for N", "hse06_gap_eV": 1.63, "r2scan_rvv10_gap_without_spin_orbit_coupling_eV": 1.2, "spin_orbit_coupling_included": true, "bare_ionisation_energy_eV": 2.6, "bare_electron_affinity_eV": 0.97}, "film": {"formula": "RbDyO2", "space_group": "R-3m", "lattice_lengths_A": [3.466, 3.466, 19.428], "face": "(0001)", "cells_in_the_ending": 2, "outer_planes_before_relaxing": "Rb, O₂ at 2.1 Å", "on_the_relaxed_bare_face": "each element's outermost atom lies at a depth of 0.0 Å for Rb, 1.8 Å for O and 2.9 Å for Dy", "note": "The lattice lengths are the unstrained crystal's, and the bare levels the strained film's.", "hse06_gap_eV": 5.04, "r2scan_rvv10_gap_without_spin_orbit_coupling_eV": 4.04, "spin_orbit_coupling_included": true, "bare_ionisation_energy_eV": 2.14, "bare_electron_affinity_eV": -2.9}, "fit": "8 cells of RbDyO₂(0001) on 1 of Ca₃AsN(110), with [1-210] along [001], in 77.8 Å² and 186 atoms; the film is strained by −3.3% and −3.4% in the plane and +1.7% along its normal", "values": {"valence_offset_eV": -0.06, "conduction_offset_eV": 3.35, "work_of_separation_J_per_m2": 0.14, "shortest_distance_across_A": 4.0, "interface_dipole_eV": -0.52, "alignment": "between types I and II, as the two valence edges are nearly level"}, "standard_errors": {"work_of_separation_J_per_m2": 0.03, "valence_offset_eV": 0.02, "conduction_offset_eV": 0.02, "interface_dipole_eV": 0.12, "shortest_distance_across_A": 0.27}, "definitions": {"valence_offset_eV": "The film's valence edge less the substrate's.", "conduction_offset_eV": "The film's conduction edge less the substrate's.", "work_of_separation_J_per_m2": "The energy to part the interface into two relaxed slabs, with the film still strained.", "shortest_distance_across_A": "The shortest distance between an atom of the substrate and one of the film.", "interface_dipole_eV": "How far joining raises the film's levels against the substrate's, from where a common vacuum level puts them.", "standard_errors": "Rough allowances for tied endings, a field in a slab, charge in r²SCAN's bands or a semimetal's gap on the k-mesh. They aren't statistical, and leave out the method's own error."}, "search": ["the learned potential PET-MAD, with D3's dispersion, relaxed 64 placings of 2 pairs of endings, and has a work of separation of 0.18 J/m² for this one", "Ca₃AsN ends, before relaxing and in one cell of its face, in Ca₃As, N₂ at 1.4 Å, Ca₄As at 2.7 Å, Ca₂As at 2.9 Å (the cut goes through a plane of Ca₆As₂, and leaves it partly filled, with Ca₃As)", "RbDyO₂(0001) is made neutral by a partly filled outer plane, and ends, before relaxing and in 2 cells of its face, in Rb, O₂ at 2.1 Å", "the potential has no spin, and was given Y in place of Dy"], "other_endings": ["in the same DFT with Ca₃AsN ending in Ca₂As, Ca at 0.3 Å, N₂ at 1.4 Å, Ca₄As at 2.7 Å (the cut goes through a plane of Ca₅As₂, and leaves it partly filled, with Ca₂As), which ranks 0.02 J/m² behind: valence offset −0.10 eV, conduction offset +3.30 eV, dipole −0.76 eV and work of separation 0.19 J/m², with a bare ionisation energy of 2.79 eV for Ca₃AsN and Rb–As nearest across (its joined cell's furthest atom, of Ca, moved 1.07 Å; less sure, for a field in a slab and states deep in a bare slab's gap)", "another pair of endings ties with the first, in this ranking or in the potential's alone, so its values could have come first"], "bonding": "shortest distance across 4.00 Å (Rb–As, the film's atom first); contacts within 1.17 times their covalent radii and 0.7 Å of both atoms' shortest: Rb–Ca 1.3 per nm² at 4.08 Å", "structure": {"cell_A": [[6.699, 0.0, 0.0], [0.0, 11.616, 0.0], [0.0, 0.0, 60.48]], "symbols": "Ca Ca As Ca N N Ca As Ca Ca Ca Ca As Ca N N Ca As Ca Ca Ca Ca As Ca N N Ca As Ca Ca Ca Ca As Ca N N Ca As Ca Ca Ca Ca As Ca N N Ca As Ca Ca Ca Ca As Ca N N Ca As Ca Ca Ca Ca As Ca N N Ca As Ca Ca Ca Ca As Ca N N Ca As Ca Ca Ca Ca As Ca N N Ca As Ca Ca Rb O O Dy Dy O O Rb Rb O O Dy Dy O O Rb Rb O O Dy Dy O O Rb Rb O O Dy Dy O O Rb Rb O O Dy Dy O O Rb Rb O O Dy Dy O O Rb Rb O O Dy Dy O O Rb Rb O O Dy Dy O O Rb Rb O O Dy Dy O O Rb Rb O O Dy Dy O O Rb Rb O O Dy Dy O O Rb Rb O O Dy Dy O O Rb", "substrate_atoms": 90, "positions_from_the_learned_potential_A": [[6.29, 2.01, 6.55], [1.98, 11.05, 6.72], [3.22, 2.03, 6.59], [2.18, 4.77, 6.51], [0.11, 0.19, 7.74], [3.35, 5.87, 7.87], [5.16, 6.95, 8.48], [3.2, 9.72, 9.17], [4.7, 0.66, 8.92], [3.8, 3.95, 9.06], [0.17, 9.96, 9.25], [1.47, 1.48, 9.18], [0.13, 4.13, 9.01], [1.93, 6.86, 9.3], [3.4, 2.0, 10.46], [6.63, 7.85, 10.29], [4.77, 8.71, 11.5], [0.01, 0.04, 11.77], [5.23, 2.65, 11.74], [6.44, 5.83, 11.62], [3.11, 0.06, 11.78], [1.87, 3.23, 11.82], [3.34, 5.93, 11.83], [1.48, 8.76, 12.02], [0.0, 3.94, 13.12], [3.35, 9.75, 13.12], [5.22, 10.73, 14.23], [3.36, 1.95, 14.42], [4.82, 4.65, 14.42], [3.58, 7.79, 14.47], [0.23, 2.01, 14.51], [1.48, 5.15, 14.56], [0.01, 7.85, 14.56], [1.87, 10.68, 14.75], [3.35, 5.86, 15.86], [0.0, 0.06, 15.86], [4.82, 1.04, 16.96], [6.69, 3.87, 17.15], [5.22, 6.57, 17.16], [6.47, 9.71, 17.2], [3.12, 3.94, 17.25], [1.87, 7.08, 17.29], [3.34, 9.78, 17.29], [1.48, 1.0, 17.49], [0.0, 7.79, 18.59], [3.35, 1.98, 18.59], [5.22, 2.97, 19.7], [3.36, 5.8, 19.89], [4.82, 8.5, 19.89], [3.58, 0.03, 19.94], [0.23, 5.87, 19.98], [1.48, 9.01, 20.02], [0.01, 0.09, 20.03], [1.87, 2.92, 20.22], [3.35, 9.72, 21.33], [0.0, 3.91, 21.33], [4.82, 4.9, 22.43], [6.69, 7.73, 22.62], [5.22, 10.43, 22.63], [6.47, 1.95, 22.67], [3.12, 7.79, 22.72], [1.87, 10.93, 22.76], [3.34, 2.02, 22.76], [1.48, 4.85, 22.95], [0.0, 0.03, 24.06], [3.35, 5.84, 24.06], [5.22, 6.82, 25.17], [3.38, 9.63, 25.24], [4.73, 0.68, 25.3], [3.57, 3.9, 25.39], [0.27, 9.75, 25.55], [1.41, 1.33, 25.45], [6.68, 3.95, 25.4], [1.92, 6.87, 25.67], [3.28, 1.95, 26.73], [0.07, 7.74, 26.9], [4.74, 8.69, 27.83], [6.56, 11.46, 28.15], [5.23, 2.49, 27.93], [6.56, 5.63, 27.91], [2.87, 0.0, 28.09], [2.0, 3.28, 28.28], [3.49, 5.83, 27.99], [1.5, 8.62, 28.75], [6.58, 3.74, 29.41], [3.34, 9.72, 29.24], [4.6, 10.79, 30.54], [3.48, 1.92, 30.73], [4.73, 4.53, 30.38], [0.33, 1.9, 30.6], [1.58, 5.57, 53.97], [3.1, 6.44, 52.01], [6.55, 6.5, 52.11], [6.48, 4.53, 50.98], [3.15, 4.54, 50.84], [1.44, 5.49, 49.68], [6.52, 2.62, 49.72], [6.5, 6.47, 47.62], [3.15, 6.47, 47.62], [1.47, 7.44, 45.51], [6.5, 4.54, 45.51], [4.82, 5.51, 44.32], [1.47, 5.51, 44.32], [1.47, 3.57, 43.14], [3.15, 6.47, 43.14], [6.5, 4.54, 41.03], [1.47, 7.44, 41.03], [1.5, 5.52, 39.0], [4.79, 5.49, 38.95], [3.16, 6.48, 37.68], [1.46, 3.57, 37.82], [6.53, 4.57, 36.66], [3.09, 4.52, 36.56], [1.36, 5.46, 34.73], [3.25, 2.66, 53.97], [4.77, 3.54, 52.01], [1.52, 3.6, 52.11], [1.46, 1.63, 50.98], [4.82, 1.64, 50.84], [3.11, 2.58, 49.68], [1.5, 11.33, 49.72], [1.47, 3.57, 47.62], [4.82, 3.57, 47.62], [3.15, 4.54, 45.51], [1.47, 1.63, 45.51], [6.5, 2.6, 44.32], [3.15, 2.6, 44.32], [3.15, 0.67, 43.14], [4.82, 3.57, 43.14], [1.47, 1.63, 41.03], [3.15, 4.54, 41.03], [3.17, 2.62, 38.99], [6.46, 2.59, 38.94], [4.82, 3.58, 37.66], [3.14, 0.67, 37.81], [1.51, 1.67, 36.65], [4.76, 1.6, 36.55], [3.03, 2.54, 34.6], [4.93, 11.38, 53.97], [6.45, 0.64, 52.01], [3.2, 0.69, 52.11], [3.13, 10.34, 50.98], [6.5, 10.35, 50.84], [4.79, 11.3, 49.68], [3.17, 8.43, 49.72], [3.15, 0.67, 47.62], [6.5, 0.67, 47.62], [4.82, 1.63, 45.51], [3.15, 10.34, 45.51], [1.47, 11.31, 44.32], [4.82, 11.31, 44.32], [4.82, 9.38, 43.14], [6.5, 0.67, 43.14], [3.15, 10.35, 41.03], [4.82, 1.63, 41.03], [4.84, 11.34, 38.99], [1.44, 11.3, 38.94], [6.5, 0.68, 37.66], [4.81, 9.38, 37.82], [3.18, 10.37, 36.66], [6.43, 10.32, 36.56], [4.66, 11.25, 34.66], [6.6, 8.47, 53.97], [1.42, 9.35, 52.01], [4.87, 9.41, 52.11], [4.81, 7.43, 50.98], [1.47, 7.44, 50.84], [6.46, 8.39, 49.68], [4.85, 5.52, 49.72], [4.82, 9.38, 47.62], [1.47, 9.38, 47.62], [6.5, 10.34, 45.51], [4.82, 7.44, 45.51], [3.15, 8.41, 44.32], [6.5, 8.41, 44.32], [6.5, 6.47, 43.14], [1.47, 9.38, 43.14], [4.82, 7.44, 41.03], [6.5, 10.35, 41.03], [6.52, 8.43, 39.0], [3.11, 8.4, 38.95], [1.48, 9.39, 37.68], [6.49, 6.48, 37.83], [4.87, 7.47, 36.66], [1.42, 7.42, 36.57], [6.41, 8.37, 34.68]], "relaxed_positions_A": [[6.29, 2.01, 6.55], [1.98, 11.05, 6.72], [3.22, 2.03, 6.59], [2.18, 4.77, 6.51], [0.11, 0.19, 7.74], [3.35, 5.87, 7.87], [5.16, 6.95, 8.48], [3.2, 9.72, 9.17], [4.7, 0.66, 8.92], [3.8, 3.95, 9.06], [0.17, 9.96, 9.25], [1.47, 1.48, 9.18], [0.13, 4.13, 9.01], [1.93, 6.86, 9.3], [3.4, 2.0, 10.46], [6.63, 7.85, 10.29], [4.77, 8.71, 11.5], [0.01, 0.04, 11.77], [5.23, 2.65, 11.74], [6.44, 5.83, 11.62], [3.11, 0.06, 11.78], [1.87, 3.23, 11.82], [3.34, 5.93, 11.83], [1.48, 8.76, 12.02], [0.0, 3.94, 13.12], [3.35, 9.75, 13.12], [5.22, 10.73, 14.23], [3.36, 1.95, 14.42], [4.82, 4.65, 14.42], [3.58, 7.79, 14.47], [0.23, 2.01, 14.51], [1.48, 5.15, 14.56], [0.01, 7.85, 14.56], [1.87, 10.68, 14.75], [3.35, 5.86, 15.86], [0.0, 0.06, 15.86], [4.82, 1.04, 16.96], [6.69, 3.87, 17.15], [5.22, 6.57, 17.16], [6.47, 9.71, 17.2], [3.12, 3.94, 17.25], [1.87, 7.08, 17.29], [3.34, 9.78, 17.29], [1.48, 1.0, 17.49], [0.0, 7.79, 18.59], [3.35, 1.98, 18.59], [5.22, 2.97, 19.7], [3.36, 5.8, 19.89], [4.82, 8.5, 19.89], [3.58, 0.03, 19.94], [0.23, 5.87, 19.98], [1.48, 9.01, 20.02], [0.01, 0.09, 20.03], [1.87, 2.92, 20.22], [3.35, 9.72, 21.33], [0.0, 3.91, 21.33], [4.82, 4.9, 22.43], [6.69, 7.73, 22.62], [5.22, 10.43, 22.63], [6.47, 1.95, 22.67], [3.12, 7.79, 22.72], [1.87, 10.93, 22.76], [3.34, 2.02, 22.76], [1.48, 4.85, 22.95], [0.0, 0.03, 24.06], [3.35, 5.84, 24.06], [5.22, 6.82, 25.17], [3.38, 9.63, 25.27], [4.73, 0.69, 25.31], [3.58, 3.9, 25.4], [0.27, 9.75, 25.55], [1.42, 1.33, 25.46], [6.69, 3.94, 25.44], [1.92, 6.86, 25.68], [3.28, 1.95, 26.76], [0.06, 7.74, 26.92], [4.76, 8.72, 27.85], [6.56, 11.47, 28.2], [5.21, 2.49, 28.01], [6.52, 5.63, 27.94], [2.88, 0.01, 28.14], [1.98, 3.29, 28.29], [3.48, 5.84, 28.04], [1.52, 8.61, 28.71], [6.55, 3.77, 29.48], [3.36, 9.72, 29.3], [4.57, 10.8, 30.63], [3.46, 1.91, 30.69], [4.68, 4.53, 30.49], [0.36, 1.94, 30.67], [1.59, 5.58, 53.91], [3.11, 6.46, 51.96], [6.56, 6.52, 52.05], [6.5, 4.54, 50.93], [3.16, 4.55, 50.78], [1.45, 5.5, 49.62], [6.54, 2.63, 49.67], [6.51, 6.49, 47.56], [3.16, 6.49, 47.56], [1.49, 7.45, 45.45], [6.51, 4.55, 45.45], [4.84, 5.52, 44.27], [1.49, 5.52, 44.27], [1.49, 3.58, 43.08], [3.16, 6.49, 43.08], [6.51, 4.55, 40.98], [1.49, 7.45, 40.98], [1.52, 5.54, 38.9], [4.8, 5.5, 38.84], [3.17, 6.49, 37.61], [1.48, 3.58, 37.76], [6.56, 4.58, 36.56], [3.1, 4.52, 36.46], [1.39, 5.45, 34.66], [3.27, 2.68, 53.91], [4.79, 3.55, 51.96], [1.54, 3.61, 52.05], [1.47, 1.64, 50.93], [4.84, 1.65, 50.78], [3.13, 2.6, 49.62], [1.51, 11.34, 49.67], [1.49, 3.58, 47.56], [4.84, 3.58, 47.56], [3.16, 4.55, 45.45], [1.49, 1.65, 45.45], [6.51, 2.61, 44.27], [3.16, 2.61, 44.27], [3.16, 0.68, 43.08], [4.84, 3.58, 43.08], [1.49, 1.65, 40.98], [3.16, 4.55, 40.98], [3.19, 2.64, 38.9], [6.47, 2.6, 38.84], [4.84, 3.59, 37.59], [3.15, 0.68, 37.77], [1.53, 1.67, 36.58], [4.77, 1.6, 36.47], [3.03, 2.53, 34.62], [4.94, 11.39, 53.91], [6.46, 0.65, 51.96], [3.21, 0.71, 52.05], [3.15, 10.35, 50.93], [6.51, 10.36, 50.78], [4.8, 11.31, 49.62], [3.19, 8.44, 49.67], [3.16, 0.68, 47.56], [6.51, 0.68, 47.56], [4.84, 1.65, 45.45], [3.16, 10.36, 45.45], [1.49, 11.33, 44.27], [4.84, 11.33, 44.27], [4.84, 9.39, 43.08], [6.51, 0.68, 43.08], [3.16, 10.36, 40.98], [4.84, 1.65, 40.98], [4.86, 11.34, 38.91], [1.45, 11.3, 38.86], [6.52, 0.69, 37.61], [4.83, 9.39, 37.78], [3.21, 10.39, 36.58], [6.44, 10.32, 36.47], [4.68, 11.27, 34.69], [6.62, 8.48, 53.91], [1.44, 9.36, 51.96], [4.89, 9.42, 52.05], [4.82, 7.45, 50.93], [1.49, 7.46, 50.78], [6.48, 8.4, 49.62], [4.86, 5.53, 49.67], [4.84, 9.39, 47.56], [1.49, 9.39, 47.56], [6.51, 10.36, 45.45], [4.84, 7.45, 45.45], [3.16, 8.42, 44.27], [6.51, 8.42, 44.27], [6.51, 6.49, 43.08], [1.49, 9.39, 43.08], [4.84, 7.45, 40.98], [6.51, 10.36, 40.98], [6.54, 8.44, 38.91], [3.12, 8.4, 38.85], [1.49, 9.4, 37.61], [6.5, 6.48, 37.77], [4.88, 7.49, 36.57], [1.42, 7.42, 36.47], [6.4, 8.36, 34.68]], "largest_force_eV_per_A": 0.028}, "notes_on_the_results": {"warnings": ["Ca₃AsN's bare levels, and so the dipole, are those of its partly filled plane, and may be far from a real surface's. So may the line-up, where the crystals hardly bond.", "In the slab of RbDyO₂, the elements' potentials have shifted from the bulk's by amounts that differ by 0.40 eV, and their mean places its edges.", "Alone, the slab of RbDyO₂ has states deep in its gap, as a face that isn't fully reconstructed does. Its bare levels, the dipole and the work may therefore be far from a real surface's, and so may the line-up where the crystals hardly bond."]}, "run_times": ["structure search with the learned potential PET-MAD and D3 (186 atoms): 499 s on 16 vCPUs (AMD EPYC).", "r²SCAN+rVV10 potentials and edges of a bulk crystal in our DFT code, 2 runs (4 to 20 atoms): 6 to 7 s each on 16 vCPUs (AMD EPYC).", "HSE06 band edges of a bulk crystal in our DFT code (20 atoms): 8 s on 60 vCPUs (AMD EPYC).", "HSE06 band edges of a bulk crystal in our DFT code (4 atoms): 16 s on 16 vCPUs (AMD EPYC).", "r²SCAN+rVV10 relaxation of a slab in our DFT code, 3 runs (90 to 186 atoms): 138 to 1,764 s each on 16 vCPUs (AMD EPYC, Intel Xeon).", "r²SCAN+rVV10 single point of a slab in our DFT code, 3 runs (90 to 186 atoms): 83 to 471 s each on 16 vCPUs (AMD EPYC, Intel Xeon).", "r²SCAN+rVV10 relaxation of a slab in our DFT code (96 atoms): 451 s on 16 vCPUs (AMD EPYC).", "r²SCAN+rVV10 single point of a slab in our DFT code, 2 runs (96 to 186 atoms): 304 to 4,116 s each on 16 vCPUs (AMD EPYC).", "r²SCAN+rVV10 relaxation of a slab in our DFT code, 2 runs (186 atoms): 5,848 to 12,081 s each on 16 vCPUs (AMD EPYC)."]}